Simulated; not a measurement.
{"formula": "Y6Mg23Ru", "space_group": "Fm-3m", "property": "orbital make-up of the electronic states", "method": {"name": "r²SCAN, with Löwdin's projections of the states", "program": "our DFT code", "known_error": "In our tests on 61 crystals, our DFT code and VASP agreed within 0.05 eV on a centre and 1 point on a share nine times in ten, but another choice of orbitals often changes a share by 10 to 60% of itself, and typically moves a centre by 0.1 eV, or by 0.3 for an early metal's d and 0.7 for a metal's p."}, "notes": ["Our DFT code projects the states on free atoms' orbitals, made orthogonal by Löwdin's method, and our own script averages over energy, so counts and shares are approximate.", "A shell's centre is the mean energy of the middle 80% of its filled states, over all its element's atoms, and its marks are the means around their 10% and 90% points. Its count includes its share of the bonds, so a formally empty shell has one too.", "Energies are from the Fermi level, and states are counted down to −12 eV, or −17 for Y 4d. A shell may have gaps between its marks, so its centre is a mean and needn't be a level. Weight in a distant band can pull a mark far out, and the centre too.", "Densities of states are of both spins, and are converged to about 5%, except beside narrow peaks and in dips. Those at the Fermi level are averaged over about 0.1 eV, so beside a steep edge they take in its tail.", "The d shell of Y is wide enough to take in part of the neighbours' states, so its weight in the filled states and at the Fermi level can be too high."], "caution": "Some of these results are doubtful; see the notes after them.", "values": {"filled_shells": {"Y 4d": {"electrons_per_atom": 2.4, "centre_eV": -1.41, "lower_mark_eV": -3.1, "upper_mark_eV": -0.2}, "Ru 4d": {"electrons_per_atom": 7.5, "centre_eV": -2.19, "lower_mark_eV": -2.6, "upper_mark_eV": -1.6}}, "states_at_the_fermi_level_per_eV_per_atom": 0.67, "mean_states_per_eV_per_atom_in_ranges_from_the_fermi_level": {"−1.5 to 0 eV": 0.53, "−0.3 to 0 eV": 0.52, "0 to 0.3 eV": 0.59, "0 to 1.5 eV": 0.54}, "shares_at_the_fermi_level_percent": {"Y 4d": 43, "Ru 4d": 2, "the rest": 56}, "states_at_the_fermi_level_per_eV_per_atom_of_its_element": {"Y 4d": 1.43, "Ru 4d": 0.31}}, "structure": {"cell": {"a": 14.297}, "sites": [["Y", "24e", 0.3078, 0, 0], ["Mg", "4a", 0, 0, 0], ["Mg", "24d", 0, 0.25, 0.25], ["Mg", "32f", 0.1203, 0.1203, 0.1203], ["Mg", "32f", 0.33, 0.33, 0.33], ["Ru", "4b", 0.5, 0.5, 0.5]], "relaxed_in": "r²SCAN", "starting_structure": "a guess, made by putting other elements into another crystal's structure, and relaxing or resizing it with learned potentials"}, "ground_state": {"method": "r²SCAN", "program": "our DFT code", "energy_above_hull_meV_per_atom": 0, "magnetic_order": "none"}, "notes_on_the_results": {"notes": ["Within 1.5 eV of the Fermi level the density of states, per eV and atom and averaged over about 0.1 eV, is highest (0.80) at +1.15 eV. It stays above half of that from +0.73 to +1.43 eV. Within 1.5 eV of the Fermi level it is lowest (0.35) at +0.65 eV.", "The rest of the states lies in shells that aren't named, such as most elements' outer s, or in no orbital, as between the atoms. At the Fermi level it is so large that the named shells are a poor description. Most metals' empty p shells aren't projected on, so their neighbours' counts and shares take in part of that weight."]}, "run_times": {"this_property": ["Our DFT code, r²SCAN single point with density of states (30 atoms, 5×5×5 k-mesh, 8×8×8 k-mesh for the density of states): 99 s on 16 vCPUs (Intel Xeon)."]}}